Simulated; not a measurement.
{"series": "Core-level shifts of Sn in crystalline InGaZnO₄, with Ga and Zn ordered in rows", "what_changes": "its site, its partner and the charge", "about": "These values are gathered from the members' own records, and the series may have further members that aren't given here. A pair of members is compared in the methods that have both. The methods disagree on it if two put it in opposite orders, each by more than any stated margin, and it's otherwise too close to tell if one is within that margin. Signs are counted likewise. A percentage is null where the mean size is within the margin. Agreement between methods doesn't show that they're right.", "quantities": [{"quantity": "its Sn 3d shift, against the line of Sn_Ga(+1) in the same crystal, in eV", "methods_and_checks": ["Each is a ΔSCF shift in VASP, with a whole core hole, on r²SCAN's structure in a cell of 168 sites, and is positive for a higher binding energy. A small v is a vacancy. This method missed its lab check: r²SCAN's shifts of hosts' atoms were a mean 56% off those measured for the same bonds at surfaces, at interfaces and in films, mostly too large at charged defects and too small at neutral ones, and its shifts of guests were 89% off. That of Si–H in silicon had the wrong sign, and no metal's line was checked."], "members": [{"member": "Al_Ga–Sn_Ga(+1)", "note": "The Sn has 5 O at 1.98 to 2.12 Å.", "r²SCAN": 0.02, "HSE06": 0.02, "PBEsol": 0.02}, {"member": "Al_Ga–Sn_In(+1)", "note": "The Sn has 6 O at 2.08 to 2.14 Å. The site of In that holds Sn is of kind 1 of 2, which has 6 O at 2.17 to 2.23 Å in the perfect crystal.", "r²SCAN": -0.28, "HSE06": -0.32, "PBEsol": -0.29}, {"member": "Li_Zn–Sn_Ga(0)", "note": "The Sn has 5 O at 1.97 to 2.08 Å.", "r²SCAN": -0.47, "HSE06": -0.48, "PBEsol": -0.45}, {"member": "Li_Zn–Sn_In(0)", "note": "The Sn has 6 O at 2.05 to 2.14 Å. The site of In that holds Sn is of kind 1 of 2, which has 6 O at 2.17 to 2.23 Å in the perfect crystal.", "r²SCAN": -0.61, "HSE06": -0.65, "PBEsol": -0.61}, {"member": "Mg_Zn–Sn_Ga(+1)", "note": "The Sn has 5 O at 1.97 to 2.12 Å.", "r²SCAN": 0.01, "HSE06": 0.0, "PBEsol": 0.01}, {"member": "Mg_Zn–Sn_In(+1)", "note": "The Sn has 6 O at 2.08 to 2.13 Å. The site of In that holds Sn is of kind 1 of 2, which has 6 O at 2.17 to 2.23 Å in the perfect crystal.", "r²SCAN": -0.28, "HSE06": -0.31, "PBEsol": -0.28}, {"member": "N_O–Sn_Ga(0)", "note": "The Sn has 4 O at 1.99 to 2.05 Å and 1 N at 2.06 Å. The site of O that holds N is of kind 1 of 4, which has 2 Ga at 1.88 to 2.15 Å and 2 Zn at 1.97 Å in the perfect crystal.", "r²SCAN": -1.01, "HSE06": -1.05, "PBEsol": -0.93}, {"member": "N_O–Sn_In(0)", "note": "The Sn has 1 N at 2.09 Å and 5 O at 2.11 to 2.17 Å. The site of O that holds N is of kind 4 of 4, which has 1 Ga at 1.94 Å and 3 In at 2.21 to 2.23 Å in the perfect crystal. The site of In that holds Sn is of kind 1 of 2, which has 6 O at 2.17 to 2.23 Å in the perfect crystal.", "r²SCAN": -0.98, "HSE06": -1.04, "PBEsol": -0.94}, {"member": "Sn_Ga–F_i(0)", "note": "The Sn has 5 O at 2.01 to 2.14 Å and 1 F at 2.03 Å.", "r²SCAN": -0.56, "HSE06": -0.59, "PBEsol": -0.54}, {"member": "Sn_Ga–O_i(-1)", "note": "The Sn has 6 O at 1.93 to 2.17 Å.", "r²SCAN": -1.65, "HSE06": -1.72, "PBEsol": -1.56}, {"member": "Sn_Ga–Zn_Ga(0)", "note": "The Sn has 5 O at 1.96 to 2.07 Å.", "r²SCAN": -0.55, "HSE06": -0.57, "PBEsol": -0.52}, {"member": "Sn_Ga–v_Ga(-2)", "note": "The Sn has 5 O at 1.95 to 2.07 Å.", "r²SCAN": -1.42, "HSE06": -1.45, "PBEsol": -1.35}, {"member": "Sn_Ga–v_O(+1)", "note": "The Sn has 4 O at 2.07 to 2.25 Å. The empty site of O is of kind 1 of 4, which has 2 Ga at 1.88 to 2.15 Å and 2 Zn at 1.97 Å in the perfect crystal.", "r²SCAN": -0.83, "HSE06": -0.86, "PBEsol": -0.75}, {"member": "Sn_Ga–v_Zn(-1)", "note": "The Sn has 5 O at 1.96 to 2.05 Å.", "r²SCAN": -0.92, "HSE06": -0.94, "PBEsol": -0.87}, {"member": "Sn_In(+1)", "note": "The Sn has 6 O at 2.08 to 2.13 Å. The site of In that holds Sn is of kind 1 of 2, which has 6 O at 2.17 to 2.23 Å in the perfect crystal.", "r²SCAN": -0.27, "HSE06": -0.3, "PBEsol": -0.28}, {"member": "Sn_In–O_i(+1)", "note": "The Sn has 6 O at 2.05 to 2.13 Å. The site of In that holds Sn is of kind 2 of 2, which has 6 O at 2.15 to 2.21 Å in the perfect crystal. The site of O that holds O and O is of kind 4 of 4, which has 1 Ga at 1.94 Å and 3 In at 2.21 to 2.23 Å in the perfect crystal.", "r²SCAN": -0.27, "HSE06": -0.29, "PBEsol": -0.3}, {"member": "Sn_In–Zn_Ga(0)", "note": "The Sn has 6 O at 2.08 to 2.13 Å. The site of In that holds Sn is of kind 1 of 2, which has 6 O at 2.17 to 2.23 Å in the perfect crystal.", "r²SCAN": -0.59, "HSE06": -0.62, "PBEsol": -0.59}, {"member": "Sn_In–v_Ga(-2)", "note": "The Sn has 6 O at 2.03 to 2.16 Å. The site of In that holds Sn is of kind 1 of 2, which has 6 O at 2.17 to 2.23 Å in the perfect crystal.", "r²SCAN": -1.22, "HSE06": -1.26, "PBEsol": -1.2}, {"member": "Sn_In–v_In(-2)", "note": "The Sn has 6 O at 1.99 to 2.19 Å. The empty site of In is of kind 2 of 2, which has 6 O at 2.15 to 2.21 Å in the perfect crystal. The site of In that holds Sn is of kind 1 of 2, which has 6 O at 2.17 to 2.23 Å in the perfect crystal.", "r²SCAN": -1.44, "HSE06": -1.49, "PBEsol": -1.4}, {"member": "Sn_In–v_Zn(-1)", "note": "The Sn has 6 O at 2.02 to 2.16 Å. The site of In that holds Sn is of kind 1 of 2, which has 6 O at 2.17 to 2.23 Å in the perfect crystal.", "r²SCAN": -0.95, "HSE06": -0.99, "PBEsol": -0.93}], "agreement": {"margin": 0.1, "all methods": {"on_each_member's_sign": {"agree": 18, "disagree": 0, "too_close_to_tell": 2}, "on_each_pair's_order": {"agree": 167, "disagree": 0, "too_close_to_tell": 23}}, "HSE06 against r²SCAN": {"on_each_member's_sign": {"agree": 18, "disagree": 0, "too_close_to_tell": 2}, "on_each_pair's_order": {"agree": 167, "disagree": 0, "too_close_to_tell": 23}, "mean_difference": -0.032, "mean_absolute_difference_as_percent_of_the_mean_size": 4.5, "mean_absolute_difference_in_changes_between_members_as_percent_of_their_mean_size": 3.3}, "PBEsol against r²SCAN": {"on_each_member's_sign": {"agree": 18, "disagree": 0, "too_close_to_tell": 2}, "on_each_pair's_order": {"agree": 167, "disagree": 0, "too_close_to_tell": 23}, "mean_difference": 0.0255, "mean_absolute_difference_as_percent_of_the_mean_size": 4.3, "mean_absolute_difference_in_changes_between_members_as_percent_of_their_mean_size": 7.0}}}]}